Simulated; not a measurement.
{"series": "Adsorption of trimethylsilyl compounds, Me3SiX, on hydroxylated anatase TiO₂(001), with 4.7 terminal OH per nm², beyond DFT", "what_changes": "the group X", "about": "These values are gathered from the members' own records, and the series may have further members that aren't given here. A pair of members is compared in the methods that have both. The methods disagree on it if two put it in opposite orders, each by more than any stated margin, and it's otherwise too close to tell if one is within that margin. Signs are counted likewise. A percentage is null where the mean size is within the margin. Agreement between methods doesn't show that they're right.", "quantities": [{"quantity": "adsorption energy, in eV", "methods_and_checks": ["Plane-wave PAW DFT, with one adsorbate in a periodic slab's cell. A learned potential proposed the poses, r²SCAN+rVV10 relaxed the best, and the other functionals took its lowest structure, which they relaxed again on metals and left as it was elsewhere, so another form may be lower in them. Each value is for the lowest structure found in which the adsorbate stays whole, counted from the clean slab and the free adsorbate, and is negative for binding. A member that reacted in every start, or in effect in its lowest structure, is missing. Reactions weren't searched for and no barrier was calculated, so a member with no remark on a lower product may be only metastable too. Members can also differ in their cell, as each one's coverage shows, and unlike surfaces in their slab's thickness and in how fully they're ended. The methods beyond DFT are single points on r²SCAN+rVV10's structures. The RPA takes the whole slab and PBEsol's orbitals, and rSE adds renormalised single excitations. A CCSD(T)-corrected value is RPA+rSE's on the slab, or failing that r²SCAN+rVV10's, plus CCSD(T)'s difference from it on a capped cluster."], "members": [{"member": "SiMe3Cl", "note": "0.8 per nm²; hydrogen-bonded; in r²SCAN+rVV10 its class is unchecked against measurements; in RPA+rSE its class is unchecked against measurements", "RPA+rSE": -0.62, "RPA": -0.48, "r²SCAN+rVV10": -0.6, "rev-vdW-DF2": -0.53, "RPBE-D3": -0.7, "HSE06-D3": -0.76, "ωB97M-V": -0.63}, {"member": "SiMe3(OMe)", "note": "0.8 per nm²; hydrogen-bonded; in r²SCAN+rVV10 its class is unchecked against measurements; in RPA+rSE its class is unchecked against measurements", "RPA+rSE": -0.89, "RPA": -0.72, "r²SCAN+rVV10": -0.86, "rev-vdW-DF2": -0.8, "RPBE-D3": -0.89, "HSE06-D3": -0.97, "ωB97M-V": -0.85}, {"member": "SiMe3(NMe2)", "note": "0.8 per nm²; N bonded to the surface's Ti at 2.44 Å; the search also met a lower product of a reaction, at -1.36 eV in r²SCAN+rVV10; in r²SCAN+rVV10 its class is unchecked against measurements; in RPA+rSE its class is unchecked against measurements", "RPA+rSE": -1.09, "RPA": -0.82, "r²SCAN+rVV10": -0.96, "rev-vdW-DF2": -0.73, "RPBE-D3": -0.96, "HSE06-D3": -1.07, "ωB97M-V": -1.05}], "agreement": {"margin": 0.05, "all methods": {"on_each_member's_sign": {"agree": 3, "disagree": 0}, "on_each_pair's_order": {"agree": 2, "disagree": 1}}, "RPA against RPA+rSE": {"on_each_member's_sign": {"agree": 3, "disagree": 0}, "on_each_pair's_order": {"agree": 3, "disagree": 0}, "mean_difference": 0.193, "mean_absolute_difference_as_percent_of_the_mean_size": 22.3, "mean_absolute_difference_in_changes_between_members_as_percent_of_their_mean_size": 27.7}, "r²SCAN+rVV10 against RPA+rSE": {"on_each_member's_sign": {"agree": 3, "disagree": 0}, "on_each_pair's_order": {"agree": 3, "disagree": 0}, "mean_difference": 0.06, "mean_absolute_difference_as_percent_of_the_mean_size": 6.9, "mean_absolute_difference_in_changes_between_members_as_percent_of_their_mean_size": 23.4}, "rev-vdW-DF2 against RPA+rSE": {"on_each_member's_sign": {"agree": 3, "disagree": 0}, "on_each_pair's_order": {"agree": 2, "disagree": 1}, "mean_difference": 0.18, "mean_absolute_difference_as_percent_of_the_mean_size": 20.8, "mean_absolute_difference_in_changes_between_members_as_percent_of_their_mean_size": 57.4}, "RPBE-D3 against RPA+rSE": {"on_each_member's_sign": {"agree": 3, "disagree": 0}, "on_each_pair's_order": {"agree": 3, "disagree": 0}, "mean_difference": 0.0167, "mean_absolute_difference_as_percent_of_the_mean_size": 8.1, "mean_absolute_difference_in_changes_between_members_as_percent_of_their_mean_size": 44.7}, "HSE06-D3 against RPA+rSE": {"on_each_member's_sign": {"agree": 3, "disagree": 0}, "on_each_pair's_order": {"agree": 3, "disagree": 0}, "mean_difference": -0.0667, "mean_absolute_difference_as_percent_of_the_mean_size": 9.2, "mean_absolute_difference_in_changes_between_members_as_percent_of_their_mean_size": 34.0}, "ωB97M-V against RPA+rSE": {"on_each_member's_sign": {"agree": 3, "disagree": 0}, "on_each_pair's_order": {"agree": 3, "disagree": 0}, "mean_difference": 0.0233, "mean_absolute_difference_as_percent_of_the_mean_size": 3.5, "mean_absolute_difference_in_changes_between_members_as_percent_of_their_mean_size": 10.6}}}]}